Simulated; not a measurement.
{"property": "local vibrational modes of a defect", "host": "monoclinic HfO₂", "formula": "HfO2", "defect": "F on a site of O paired with Si on a site of Hf", "symbol": "F_O–Si_Hf", "charge": "+1", "space_group_of_the_host": "P2_1/c", "series": ["Local modes of Si on a site of Hf paired with another defect, in monoclinic HfO₂", "Local modes of F_O–Si_Hf in monoclinic HfO₂, by charge", "Local modes of F_O–Si_Hf(+1) across hosts"], "method": "Every value is calculated by DFT, and not measured, in the plane-wave PAW program VASP 6.6.1, and is in the meta-GGA r²SCAN unless it's under another method's name. The cell has 96 sites, on the lattice of r²SCAN in our DFT code, with one mean-value k-point, a cutoff of 500 eV and the PAW files F_GW_new, Hf_sv_GW, O_GW_new and Si. Its charge has a uniform background, and its forces no correction for that. Each run began with a rough one in PBEsol, from neutral atoms, whose mismatch in charge can set off a BRMIX warning there. The form and spin that it starts from were the lowest at this charge in HSE06, in a search of many sites, shapes and spins in our DFT code, on an earlier build, in which this charge is stable for some Fermi levels. That leaves out states whose carrier spreads into the host's bands. Such a search misses a lower form in about 4% of cases. r²SCAN relaxed that start, and moved each light atom (Si#2 and F#1) by ±0.02 Å along three axes. The other force constants began as the perfect supercell's in r²SCAN, with guessed springs for new bonds. Those that a local mode needs were then calculated, by further moves along it, until at least 95% of it lay along calculated moves. That analysis is by our own code. To compare methods, the screened hybrid HSE06 and the GGAs PBEsol and RPBE were each set to relax the defect in that cell, and to move one light atom there along its stiffest axis. All keep that one lattice. Each method's own would change its values. There is no dispersion term, spin–orbit coupling, temperature or zero-point expansion of the lattice.", "lab_check": "For modes of heavier atoms, r²SCAN passed a check against 45 measured lines in semiconductors, with none in an oxide. It found no mode for one. Its harmonic values of the rest were 2.0% off on average and 9% at worst, and its changes between defects in one host were 8% off, with the right sign in 269 of the 270 that were over 3%. HSE06 was about 2% off, and PBEsol and RPBE 3 to 4% too low. Over both H and heavier atoms, 45 isotope shifts were 4.6% off. Most of the measured lines were read in abstracts, reviews and tables, and no mode in a gap of the host's bands was among them.", "known_error": "In 95 defects in oxides, nitrides and other crystals with wide gaps, a cell of about twice this size changed local modes by 0.5% on average and 2.6% at most, but for one that relaxed otherwise. A 2×2×2 k-mesh changed those of about 120 defects by 0.2% on average and 3% at most. Harder PAW files at 950 eV changed 115 defects' modes by 0.5% on average and 7% at most. Moving every atom changed three defects' by at most 0.2%. A mode near a band's edge can count as local in one cell and not in another, and one can be missed if it's weakly localised, above all in a gap, or if it lies mostly on a displaced neighbour. Under 1,000 cm⁻¹ HSE06's values, which come from its forces, are now and then rough. ", "definitions": "A local mode here lies outside the perfect crystal's phonon bands (over 1% above their top, or in a gap and 2.5% clear of them), and has at least 30% of its kinetic energy on the light atoms and their neighbours. The defect's other atoms may have modes of their own, which are given apart, and only where they were calculated and lie over 2% above the bands. The point group is that of the atoms within about 3 Å of the defect, to 0.05 Å. Modes that it makes degenerate are given as one, at their mean, since the cell's shape and its k-points can split them, and can lower the point group too. Wavenumbers are harmonic unless they're called anharmonic, and are for each element's commonest isotope. Whether a mode shows in infrared absorption or Raman scattering isn't calculated. A light atom's force constants and own wavenumbers are with every other atom held, along its three principal axes, and aren't lines of a spectrum. Its quartiles are those of the wavenumbers among which its kinetic energy along that axis is shared once all atoms move. Inside the host's bands these are rough, since they rest mostly on the perfect crystal's force constants, and are no sharp lines. A small v is a vacancy.", "structure_in_r²SCAN": {"shape": "One F lies on a 3-fold site of O, with 2 Hf at 2.12 to 2.21 Å, 3 O at 2.54 to 2.75 Å and 1 Si at 2.58 Å. One Si lies 0.61 Å from a 7-fold site of Hf, with 5 O at 1.71 to 1.84 Å. Those two atoms are 2.58 Å apart.", "point_group": "C1", "atoms_Å": {"F#1": "0.000 0.000 0.000", "Si#2": "-1.243 -1.933 1.175", "O#3": "-2.164 -3.087 2.044", "O#4": "0.346 -2.617 1.043", "O#5": "-1.855 -2.655 -0.345", "O#6": "-0.490 -1.004 2.514", "O#7": "-2.545 -0.661 1.476", "Hf#8": "1.784 1.111 0.295", "Hf#9": "-0.752 0.667 -1.967", "O#10": "0.982 1.739 -1.562"}, "largest_force_left_eV/Å": 0.006}, "electrons_in_r²SCAN": {"net_spin_μB": 0, "least_gap_within_one_spin_at_the_k_point_eV": 4.76, "energies_of_other_net_spins_above_it_unrelaxed_eV": {"2 μB": 4.78}}, "top_of_the_host's_phonon_bands_in_r²SCAN": "820 cm⁻¹, from the force constants of a perfect cell of 144 sites. Those lack the long-range field of the longest longitudinal optical waves, which may lie higher, or in a gap. Without that field a gap among the optical bands can also close, and a mode in it then isn't listed.", "local_modes": "In r²SCAN none was found about Si#2 and F#1, whose motion is shared among the host's own modes, or only weakly localised.", "light_atoms_in_r²SCAN": [{"atom": "Si#2", "neighbours_Å": {"O#3": 1.714, "O#4": 1.735, "O#5": 1.791, "O#6": 1.795, "O#7": 1.844}, "principal_axes": [{"axis": "-0.91 -0.36 0.20", "force_constant_eV/Å²": 30.4, "own_wavenumber_cm⁻¹": 544, "quartiles_cm⁻¹": [360, 530, 680]}, {"axis": "0.16 0.13 0.98", "force_constant_eV/Å²": 24.1, "own_wavenumber_cm⁻¹": 484, "quartiles_cm⁻¹": [360, 430, 580]}, {"axis": "-0.37 0.93 -0.06", "force_constant_eV/Å²": 23.3, "own_wavenumber_cm⁻¹": 476, "quartiles_cm⁻¹": [370, 420, 540]}]}, {"atom": "F#1", "neighbours_Å": {"Hf#8": 2.122, "Hf#9": 2.209, "O#10": 2.536, "Si#2": 2.581}, "principal_axes": [{"axis": "0.83 0.54 0.11", "force_constant_eV/Å²": 10.1, "own_wavenumber_cm⁻¹": 380, "quartiles_cm⁻¹": [310, 350, 410]}, {"axis": "-0.15 0.42 -0.89", "force_constant_eV/Å²": 8.64, "own_wavenumber_cm⁻¹": 352, "quartiles_cm⁻¹": [300, 330, 380]}, {"axis": "0.53 -0.73 -0.43", "force_constant_eV/Å²": 3.3, "own_wavenumber_cm⁻¹": 217, "quartiles_cm⁻¹": [170, 200, 220]}]}], "own_wavenumber_of_Si#2_along_its_stiffest_axis": {"by_method_cm⁻¹": {"r²SCAN": 544, "HSE06": 550, "PBEsol": 521, "RPBE": 525}, "methods'_range_as_%_of_their_mean": 5.4}, "bonds_by_method_Å": {"mean from Si#2 to O#3 and O#4": {"r²SCAN": 1.725, "HSE06": 1.724, "PBEsol": 1.737, "RPBE": 1.733}, "F#1–Hf#8": {"r²SCAN": 2.122, "HSE06": 2.115, "PBEsol": 2.13, "RPBE": 2.151}}, "host_crystal": {"primitive_cell_Å": ["5.1136 0.0000 -0.0068", "0.0000 5.1816 0.0000", "-0.8647 0.0000 5.2237"], "supercell_matrices": {"96 sites": [[0, 0, -2], [2, 0, 1], [-1, -2, 0]]}}, "run_times": ["r²SCAN relaxation, force constants and local modes, in VASP, in the small cell (96 atoms): 2,668 s on 32 vCPUs (Intel Xeon).", "HSE06 relaxation and displacements, in VASP, in the small cell (96 atoms): 5,548 s on 32 vCPUs (AMD EPYC).", "PBEsol relaxation and displacements, in VASP, in the small cell (96 atoms): 809 s on 16 vCPUs (AMD EPYC).", "RPBE relaxation and displacements, in VASP, in the small cell (96 atoms): 1,072 s on 16 vCPUs (Intel Xeon).", "r²SCAN single point at another spin, in VASP, in the small cell (96 atoms): 207 s on 32 vCPUs (AMD EPYC)."]}